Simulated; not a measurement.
{"material": "amorphous Mg₅₅Si₃₈Ti₇ oxide", "family": "silicate, aluminate and oxynitride glasses", "design": {"Al": 0, "Mg": 55, "Sr": 0, "La": 0, "Y": 0, "Sc": 0, "Ta": 0, "Ti": 7, "nitrogen": 0}, "nominal_atomic_percent": {"Mg": 22.45, "Si": 15.51, "Ti": 2.86, "O": 59.18}, "method": "One small cell of this glass, which a learned potential quenched from the melt. r²SCAN in the DFT code relaxed the atoms without spin, in a cell whose volume the potential had set, and HSE06 was run on the result. A gap lies between a cell's highest filled and lowest empty levels at Γ, so tail and defect states count. The formation energy is from the elements' crystals and O₂ and N₂ molecules, with no correction. The quench is many orders of magnitude faster than any real melt's, and the glass has no hydrogen or pores, so a deposited film may be denser or lighter. This composition may crystallise or unmix when it is really melted.", "check_against_measurements": "None of these values has been checked against measurements.", "atoms_in_the_cell": {"Mg": 18, "O": 46, "Si": 12, "Ti": 2}, "shows_crystalline_order": false, "formation_energy_ev_per_atom": -2.939, "r2scan_gap_ev": 3.625, "hse06_gap_ev": 4.977, "relaxation": {"converged": true, "steps": 7, "energy_change_ev": -0.086, "largest_force_left_ev_per_angstrom": 0.032}, "structure_from_the_learned_potential": {"cubic_cell_side_angstrom": 9.843, "positions_angstrom": {"Mg": [[6.525, 4.5, 5.585], [9.755, 2.172, 7.318], [8.986, 4.574, 0.015], [3.477, 2.732, 0.884], [2.127, 7.384, 7.931], [1.658, 3.644, 5.091], [6.492, 9.618, 9.057], [7.935, 9.409, 2.196], [4.312, 5.142, 3.071], [0.776, 0.954, 1.715], [6.597, 7.435, 4.13], [7.633, 9.611, 6.531], [0.644, 7.575, 1.52], [5.002, 5.185, 8.522], [7.18, 7.01, 8.04], [8.272, 2.382, 3.955], [4.77, 2.527, 6.275], [2.254, 0.661, 8.387]], "O": [[6.946, 1.888, 2.479], [8.141, 8.656, 8.413], [3.97, 8.169, 0.867], [3.611, 6.227, 7.362], [1.456, 1.695, 5.048], [6.08, 6.07, 6.775], [4.251, 0.508, 2.637], [6.895, 1.195, 7.791], [3.601, 3.987, 9.209], [0.178, 6.495, 4.086], [5.439, 6.771, 2.515], [1.396, 5.1, 8.275], [4.643, 5.193, 4.965], [6.203, 2.602, 4.816], [8.669, 5.702, 8.239], [2.385, 4.494, 3.328], [6.421, 8.866, 0.987], [4.972, 3.619, 1.994], [4.541, 7.813, 5.392], [0.456, 5.312, 1.475], [5.873, 6.57, 9.628], [8.837, 1.195, 5.699], [1.608, 2.488, 8.333], [8.523, 3.049, 8.661], [0.039, 4.117, 6.295], [0.678, 8.944, 5.076], [7.395, 5.505, 4.166], [1.523, 2.787, 1.524], [1.867, 9.149, 2.045], [3.156, 0.814, 0.307], [0.381, 0.284, 8.038], [4.649, 0.635, 5.606], [0.584, 6.815, 6.6], [7.654, 4.317, 1.514], [8.527, 7.36, 2.232], [9.25, 9.799, 0.687], [0.801, 7.89, 9.371], [6.701, 9.46, 3.909], [5.81, 8.807, 7.372], [3.137, 9.091, 7.363], [6.036, 3.615, 7.486], [3.098, 3.586, 6.572], [8.161, 7.868, 5.575], [6.249, 2.562, 0.049], [9.431, 0.779, 3.275], [9.667, 3.796, 3.409]], "Si": [[9.561, 9.099, 9.078], [4.492, 9.093, 6.476], [5.491, 7.521, 1.068], [2.459, 3.815, 8.066], [9.716, 7.545, 5.271], [3.35, 9.544, 1.509], [1.112, 4.086, 2.406], [0.088, 5.375, 7.297], [6.986, 2.656, 8.423], [4.602, 6.315, 6.109], [0.278, 0.657, 4.775], [6.48, 3.177, 1.561]], "Ti": [[5.618, 1.017, 3.834], [8.688, 5.669, 2.958]]}}, "structure_relaxed_by_dft": {"cubic_cell_side_angstrom": 9.843, "positions_angstrom": {"Mg": [[6.529, 4.501, 5.582], [9.743, 2.172, 7.36], [8.958, 4.58, 0.047], [3.452, 2.728, 0.882], [2.123, 7.37, 7.911], [1.658, 3.626, 5.096], [6.49, 9.621, 9.071], [7.944, 9.419, 2.165], [4.294, 5.156, 3.076], [0.765, 0.949, 1.744], [6.551, 7.445, 4.146], [7.671, 9.623, 6.573], [0.653, 7.544, 1.517], [5.008, 5.19, 8.515], [7.209, 6.996, 8.065], [8.242, 2.354, 3.967], [4.796, 2.527, 6.261], [2.248, 0.649, 8.386]], "O": [[6.923, 1.869, 2.461], [8.152, 8.644, 8.434], [3.967, 8.142, 0.837], [3.651, 6.27, 7.358], [1.47, 1.697, 4.982], [6.115, 6.071, 6.781], [4.244, 0.465, 2.628], [6.91, 1.196, 7.809], [3.617, 3.982, 9.202], [0.157, 6.523, 4.064], [5.431, 6.777, 2.512], [1.437, 5.111, 8.257], [4.672, 5.212, 4.961], [6.237, 2.599, 4.819], [8.707, 5.701, 8.26], [2.359, 4.516, 3.326], [6.417, 8.865, 0.997], [4.94, 3.608, 2.019], [4.605, 7.82, 5.371], [0.443, 5.313, 1.478], [5.886, 6.557, 9.634], [8.859, 1.205, 5.713], [1.617, 2.489, 8.34], [8.508, 3.058, 8.698], [0.055, 4.1, 6.316], [0.686, 8.951, 5.095], [7.39, 5.543, 4.167], [1.507, 2.782, 1.545], [1.861, 9.133, 2.02], [3.181, 0.806, 0.299], [0.367, 0.287, 8.031], [4.666, 0.64, 5.596], [0.574, 6.813, 6.589], [7.611, 4.319, 1.526], [8.506, 7.344, 2.184], [9.253, 9.813, 0.684], [0.825, 7.915, 9.373], [6.682, 9.473, 3.874], [5.802, 8.815, 7.387], [3.131, 9.093, 7.332], [6.039, 3.614, 7.494], [3.114, 3.576, 6.569], [8.152, 7.904, 5.563], [6.198, 2.573, 0.05], [9.409, 0.752, 3.292], [9.64, 3.788, 3.414]], "Si": [[9.57, 9.105, 9.086], [4.5, 9.095, 6.467], [5.498, 7.514, 1.064], [2.48, 3.807, 8.059], [9.708, 7.559, 5.265], [3.341, 9.514, 1.482], [1.083, 4.084, 2.418], [0.112, 5.371, 7.3], [6.972, 2.656, 8.443], [4.649, 6.335, 6.109], [0.289, 0.658, 4.782], [6.444, 3.174, 1.565]], "Ti": [[5.594, 0.996, 3.799], [8.662, 5.688, 2.955]]}}, "run_times": ["a learned potential's quench at 7 K/ps in LAMMPS, 4 melts to a run, 4 runs (399 to 402 atoms): 3,954 to 6,072 s each on 4 vCPUs (AMD EPYC).", "a learned potential's quench of 6 small cells in LAMMPS (81 atoms): 376 s on 4 vCPUs (AMD EPYC).", "r²SCAN relaxation, 6 runs (78 to 81 atoms): 19 to 50 s each on 16 vCPUs (AMD EPYC).", "r²SCAN single point, 6 runs (78 to 81 atoms): 6 to 11 s each on 16 vCPUs (AMD EPYC).", "HSE06 single point, 6 runs (78 to 81 atoms): 13 to 21 s each on 16 vCPUs (AMD EPYC)."]}